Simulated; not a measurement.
{"property": "cleavage with guests", "host": "Ru", "host_structure": "hcp", "plane": "(0 0 0 1)", "guest": "Pd on Ru sites", "coverage": "3.95 per nm², which is 1 in 4 of the plane's own cells", "series": ["The cleavage of hcp Ru on (0 0 0 1), with guests on Ru sites, 1 in 4 cells", "The cleavage of hcp Ru on (0 0 0 1), with Pd on Ru sites"], "definition": "The guests lie in an ordered sheet at the cut. The work of separation is the energy to part the crystal at a cut, per unit area, and so is the sum of the two new faces' energies. The rigid one moves the two sides apart with no atom relaxed, and the traction is its slope with the opening. The relaxed work's change for each guest is the guest's energy on the new face less that in the crystal, which is the segregation energy in Rice and Wang's theory of embrittlement. A negative one weakens the crystal. The number of guests is fixed, as in a fast fracture, and every cell is neutral. The relaxed work takes them from their lowest form in the crystal to their lowest on a face, and the rigid one parts the crystal as it has relaxed around them. The rigid values are those of one cut. The cut one layer further along, or one that leaves the guests on the other half, can be weaker. Other defects of the same atoms in the crystal, such as an interstitial guest beside a vacancy, weren't searched, and may be lower. The z axis is the plane's normal, so a slab's upper face is (0 0 0 1).", "method": "r²SCAN in VASP 6.6.1 (a patched build), on 32 sites that are 17.0 Å thick, in a cell of 5.41 × 5.41 Å at 60°, with about 12.5 Å of vacuum once they're apart. The learned potential PET-MAD ranked the plane's cuts, of which r²SCAN's lowest was taken, and searched the clean faces for a reconstruction in this cell. It then relaxed the guest from the faces' outermost Ru sites, and from each sort of Ru site in the crystal, in 22 relaxations. r²SCAN relaxed the lowest forms, and every value and structure here is DFT's. In the crystal the plane's lattice and the cell's lean were held, and its height relaxed on the coarser mesh, so the traction at no opening isn't quite zero. Moments were tried with the guest in the crystal and on a face. In the guest's relaxations, the host's own atoms were given moments only on a face whose clean form has some. Proposed forms in which a layer peels off, or a whole dense plane of a clean face slides onto other sites, were left out, since in a metastable crystal they begin another phase. The slab's middle, with 8 of its atoms, was held as in the crystal. The rest was relaxed on 25 k-points, and the energy is on 75 k-points, with Methfessel–Paxton smearing of 0.16 eV and, where its faces differ, a dipole correction. A relaxation had that only if the slab has a gap and its two vacuum levels differ by over 1 eV. The closed cell has the same points in the plane, and its cut was opened by lengthening its third vector, with fewer points along that as it opens, which can move the curve's tail by up to 3% of the work. All values are from plane waves to 600 eV and the PAW datasets Ru_sv_GW and Pd_sv_GW. Stresses were corrected for the basis's Pulay stress. Moments, parallel on each face, were tried on any d elements among the atoms that lose bonds. A magnetic state is given if it's over 4 meV lower, so where moments are just setting in, a traction can be too high by a few per cent of the peak. PBEsol, RPBE and r²SCAN+rVV10 repeated the key energies, and the traction at r²SCAN's peak, as single points on its structures, strained to their own lattices, but for r²SCAN+rVV10, which is on r²SCAN's. The other functionals had the starting moments of r²SCAN's magnetic states, and tried no others. Bader's charges are from critic2. Neighbours are listed out to 3.22 Å, or to 1.22 times the nearest one's distance if that is more, and gaps are those on the k-mesh. There is no spin–orbit coupling, zero-point motion or temperature.", "known_errors": "On the cases calculated so far, the main method missed its check against published measurements, most of them taken from abstracts or at second hand: against solutes' measured enthalpies of segregation to elements' surfaces, the sign was right in 63 of 69. The size was off by 85% (0.33 eV) at the median of 30, and typically 1.7 times the measured one, and the order was right in 87% of the pairs whose measurements differ by over 30%. In a few tests, a finer k-mesh, a thicker slab or single points in a second code, our DFT code, moved a guest's change in the relaxed work by about 0.01 eV, or under 1% of its cell's work. A harder search of 9 random cases moved none by over 0.01 eV. Those forms are included, but a face, or a guest on a site, may have a lower one too. The changes in the rigid work and the traction depend far more on the guest's form, and on how it lies to the cut: with N in AlN, two equally low forms give the first as 0.0 and −1.0 eV. ", "change_in_the_relaxed_work_eV_per_guest": {"r2SCAN": -0.95, "PBEsol": -0.93, "RPBE": -0.93, "r2SCAN+rVV10": -0.93}, "agreement_on_that_change": "The methods agree on the sign. They span 0.02 eV, or 2% of their mean size.", "change_in_the_relaxed_work_percent": {"r2SCAN": -10.4, "PBEsol": -9.6, "RPBE": -11.8, "r2SCAN+rVV10": -9.0}, "change_in_the_rigid_work_eV_per_guest": {"r2SCAN": -0.96, "PBEsol": -0.94, "RPBE": -0.93, "r2SCAN+rVV10": -0.97}, "change_in_the_peak_traction_percent": {"r2SCAN": -8.6, "PBEsol": -7.4, "RPBE": -9.1, "r2SCAN+rVV10": -8.0}, "agreement_on_the_traction's_change": "The methods agree on the sign. They span 1.7 percentage points, or 21% of their mean size.", "relaxed_work_of_separation_J_per_m2": {"with_guests": {"r2SCAN": 5.14, "PBEsol": 5.53, "RPBE": 4.29, "r2SCAN+rVV10": 5.94}, "clean": {"r2SCAN": 5.74, "PBEsol": 6.12, "RPBE": 4.87, "r2SCAN+rVV10": 6.53}}, "peak_traction_GPa": {"with_guests": {"r2SCAN": 36.2, "PBEsol": 39.0, "RPBE": 31.7, "r2SCAN+rVV10": 38.7}, "clean": {"r2SCAN": 39.6, "PBEsol": 42.1, "RPBE": 34.9, "r2SCAN+rVV10": 42.0}}, "cut": {"bonds_broken_in_the_cell": "12 Ru–Ru of 2.64 Å", "outermost_atoms": "4 Ru on both faces", "gap_between_its_atomic_planes_ang": 2.13}, "perfect_crystal_r2SCAN": {"space_group": "P6_3/mmc (194)", "conventional_cell_to_which_the_indices_refer": {"a_ang": 2.704, "c_ang": 4.26, "gamma": 120.0}, "atoms": [{"element": "Ru", "neighbours_ang": "6 Ru at 2.641, 6 Ru at 2.704", "bader_charge_e": 0.0}]}, "guest_in_the_crystal_r2SCAN": {"distance_from_the_cut's_middle_ang": 1.09, "neighbours_ang": "6 Ru at 2.679, 6 Ru at 2.704", "bader_charge_e": -0.28, "expansion_along_the_normal_on_the_coarser_mesh_ang": -0.02, "that_on_the_finer_mesh_estimated_from_its_remaining_stress_ang": 0.04, "starts_on_the_coarser_mesh": [{"start": "one of the search's", "ended": "as the one given"}], "structure": {"cell_ang": [[5.408, 0.0, 0.0], [2.704, 4.684, 0.0], [0.0, 0.0, 17.021]], "atoms_ang": ["Ru -1.352 -0.787 1.108", "Ru -1.352 0.781 3.206", "Ru -1.352 -0.783 5.325", "Ru -1.352 0.781 7.447", "Ru -1.352 -0.783 9.569", "Ru -1.352 0.781 11.688", "Ru -1.352 -0.787 13.786", "Ru 0.006 1.565 1.108", "Ru -0.001 3.123 3.199", "Ru 0.002 1.563 5.325", "Ru 0.001 3.122 7.447", "Ru 0.002 1.563 9.569", "Ru -0.001 3.123 11.695", "Ru 0.006 1.565 13.786", "Ru 0.009 3.117 15.958", "Ru 1.352 -0.781 1.058", "Ru 1.352 0.780 3.199", "Ru 1.352 -0.781 5.316", "Ru 1.352 0.781 7.447", "Ru 1.352 -0.781 9.578", "Ru 1.352 0.780 11.695", "Ru 1.352 -0.781 13.836", "Ru 1.352 0.791 15.958", "Ru 2.698 1.565 1.108", "Ru 2.705 3.123 3.199", "Ru 2.702 1.563 5.325", "Ru 2.704 3.122 7.447", "Ru 2.702 1.563 9.569", "Ru 2.705 3.123 11.695", "Ru 2.698 1.565 13.786", "Ru 2.695 3.117 15.958", "Pd -1.352 0.781 15.958"]}}, "guest_on_a_face_r2SCAN": {"face": "upper", "height_over_the_host's_outermost_atom_ang": 0.19, "neighbours_ang": "6 Ru at 2.711, 3 Ru at 2.722", "bader_charge_e": -0.29, "work_function_eV": 4.98, "starts_on_the_coarser_mesh": [{"start": "one of the search's", "ended": "as the one given"}], "structure": {"cell_ang": [[5.408, 0.0, 0.0], [2.704, 4.684, 0.0], [0.0, 0.0, 27.4]], "atoms_ang": ["Ru -1.351 -0.785 6.340", "Ru -1.351 0.780 8.389", "Ru -1.351 -0.780 10.516", "Ru -1.351 0.780 12.641", "Ru -1.351 -0.781 14.771", "Ru -1.351 0.780 16.894", "Ru -1.351 -0.766 19.004", "Ru 0.004 1.563 6.340", "Ru 0.000 3.123 8.382", "Ru 0.001 1.561 10.516", "Ru 0.001 3.122 12.641", "Ru 0.001 1.561 14.771", "Ru 0.000 3.123 16.889", "Ru -0.011 1.554 19.004", "Ru -0.003 3.125 21.057", "Ru 1.353 -0.781 6.342", "Ru 1.353 0.779 8.382", "Ru 1.353 -0.781 10.524", "Ru 1.353 0.780 12.641", "Ru 1.353 -0.781 14.771", "Ru 1.353 0.779 16.889", "Ru 1.353 -0.781 19.028", "Ru 1.353 0.775 21.057", "Ru 2.702 1.563 6.340", "Ru 2.706 3.123 8.382", "Ru 2.706 1.561 10.516", "Ru 2.705 3.122 12.641", "Ru 2.705 1.561 14.771", "Ru 2.707 3.123 16.889", "Ru 2.718 1.554 19.004", "Ru 2.710 3.125 21.057", "Pd -1.351 0.780 21.244"]}}, "clean_slab_r2SCAN": {"work_function_eV": 4.99, "largest_move_from_the_crystal's_sites_ang": 0.09}, "rigid_opening_with_guests_r2SCAN": {"columns": ["opening_ang", "energy_J_per_m2", "traction_GPa"], "rows": ["0 | 0.0 | -0.64", "0.25 | 0.441 | 29.9", "0.45 | 1.111 | 35.9", "0.53 | 1.398 | 36.2", "0.65 | 1.827 | 35.5", "0.9 | 2.662 | 31.1", "1.4 | 3.912 | 19.2", "2.2 | 4.867 | 6.69", "apart | 5.31 | –"]}, "rigid_opening_clean_r2SCAN": {"columns": ["opening_ang", "energy_J_per_m2", "traction_GPa"], "rows": ["0 | 0.0 | 0.15", "0.25 | 0.514 | 33.9", "0.45 | 1.261 | 39.5", "0.5 | 1.456 | 39.6", "0.65 | 2.04 | 38.6", "0.9 | 2.95 | 34.0", "1.4 | 4.334 | 21.6", "2.2 | 5.421 | 7.57", "apart | 5.916 | –"]}, "run_times": ["r²SCAN relaxation of the crystal, in VASP (2 atoms): 491 s on 16 vCPUs (AMD EPYC).", "a search of cuts and their faces on the learned potential PET-MAD (8 atoms): 147 s on 16 vCPUs (AMD EPYC).", "r²SCAN relaxation of a slab, in VASP (8 atoms): 353 s on 16 vCPUs (AMD EPYC).", "r²SCAN trial of moments, in VASP (8 atoms): 485 s on 16 vCPUs (AMD EPYC).", "r²SCAN relaxation of a slab, from a shake, in VASP (8 atoms): 817 s on 16 vCPUs (AMD EPYC).", "a search of faces in a wider cell on the learned potential PET-MAD (32 atoms): 318 s on 16 vCPUs (AMD EPYC).", "r²SCAN relaxation of a slab, in VASP, 2 runs (32 atoms): 569 to 2,175 s each on 32 vCPUs (AMD EPYC).", "r²SCAN trial of moments, in VASP, 3 runs (32 atoms): 1,253 to 3,075 s each on 32 vCPUs (AMD EPYC, Intel Xeon).", "r²SCAN relaxation of a slab, from a shake, in VASP (32 atoms): 7,187 s on 32 vCPUs (AMD EPYC).", "a search of a guest's sites on the learned potential PET-MAD (32 atoms): 82 s on 16 vCPUs (Intel Xeon).", "r²SCAN single point of the closed cell, in VASP, 3 runs (32 atoms): 388 to 1,368 s each on 32 vCPUs (AMD EPYC, Intel Xeon).", "r²SCAN single point of a slab, in VASP, 4 runs (32 atoms): 1,122 to 6,182 s each on 32 vCPUs (AMD EPYC).", "r²SCAN single point of a partly opened cut, in VASP, 14 runs (32 atoms): 675 to 1,773 s each on 32 vCPUs (AMD EPYC, Intel Xeon).", "PBEsol relaxation of the crystal, in VASP (2 atoms): 73 s on 16 vCPUs (AMD EPYC).", "PBEsol single point of the closed cell, in VASP, 2 runs (32 atoms): 603 to 687 s each on 32 vCPUs (AMD EPYC).", "PBEsol single point of a slab, in VASP, 4 runs (32 atoms): 513 to 866 s each on 32 vCPUs (AMD EPYC, Intel Xeon).", "PBEsol single point of a partly opened cut, in VASP, 2 runs (32 atoms): 635 to 887 s each on 32 vCPUs (AMD EPYC).", "RPBE relaxation of the crystal, in VASP (2 atoms): 80 s on 16 vCPUs (AMD EPYC).", "RPBE single point of the closed cell, in VASP, 2 runs (32 atoms): 591 to 1,106 s each on 32 vCPUs (AMD EPYC, Intel Xeon).", "RPBE single point of a slab, in VASP, 4 runs (32 atoms): 513 to 1,060 s each on 32 vCPUs (AMD EPYC).", "RPBE single point of a partly opened cut, in VASP, 2 runs (32 atoms): 761 to 788 s each on 32 vCPUs (AMD EPYC, Intel Xeon).", "r²SCAN+rVV10 single point of the closed cell, in VASP, 2 runs (32 atoms): 766 to 967 s each on 32 vCPUs (AMD EPYC).", "r²SCAN+rVV10 single point of a slab, in VASP, 4 runs (32 atoms): 769 to 2,035 s each on 32 vCPUs (AMD EPYC, Intel Xeon).", "r²SCAN+rVV10 single point of a partly opened cut, in VASP, 2 runs (32 atoms): 1,121 to 1,291 s each on 32 vCPUs (AMD EPYC, Intel Xeon).", "r²SCAN relaxation of the crystal with its guest, in VASP (32 atoms): 2,321 s on 32 vCPUs (AMD EPYC)."]}